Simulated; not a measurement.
{"series": "Adsorption of SiH3(NMe2) on bare TiO₂ and SrTiO₃", "what_changes": "the form and face", "about": "These values are gathered from the members' own records, and the series may have further members that aren't given here. A pair of members is compared in the methods that have both. The methods disagree on it if two put it in opposite orders, each by more than any stated margin, and it's otherwise too close to tell if one is within that margin. Signs are counted likewise. A percentage is null where the mean size is within the margin. Agreement between methods doesn't show that they're right.", "quantities": [{"quantity": "adsorption energy, in eV", "methods_and_checks": ["Plane-wave PAW DFT, with one adsorbate in a periodic slab's cell. A learned potential proposed the poses, r²SCAN+rVV10 relaxed the best, and the other functionals took its lowest structure, which they relaxed again on metals and left as it was elsewhere, so another form may be lower in them. Each value is for the lowest structure found in which the adsorbate stays whole, counted from the clean slab and the free adsorbate, and is negative for binding. A member that reacted in every start, or in effect in its lowest structure, is missing. Reactions weren't searched for and no barrier was calculated, so a member with no remark on a lower product may be only metastable too. Members can also differ in their cell, as each one's coverage shows, and unlike surfaces in their slab's thickness and in how fully they're ended."], "members": [{"member": "bare rutile TiO₂(110)", "note": "0.9 per nm²; N bonded to the surface's Ti at 2.43 Å; the search also met a lower product of a reaction, at -2.16 eV in r²SCAN+rVV10; that product may have a partly filled band, so its energy may depend more than usual on the coverage; its class is unchecked against measurements; its own record has a doubt", "r²SCAN+rVV10": -1.21, "rev-vdW-DF2": -0.99, "RPBE-D3": -1.08, "HSE06-D3": -1.33, "ωB97M-V": -1.31}, {"member": "bare anatase TiO₂(101)", "note": "0.9 per nm²; N bonded to the surface's Ti at 2.36 Å; its class is unchecked against measurements", "r²SCAN+rVV10": -1.17, "rev-vdW-DF2": -1.0, "RPBE-D3": -1.06, "HSE06-D3": -1.26, "ωB97M-V": -1.23}, {"member": "bare anatase TiO₂(001)", "note": "0.8 per nm²; N bonded to the surface's Ti at 2.14 Å; counted from a metastable form of the clean slab; its class is unchecked against measurements", "r²SCAN+rVV10": -2.34, "rev-vdW-DF2": -1.92, "RPBE-D3": -1.8, "HSE06-D3": -2.48, "ωB97M-V": -2.26}, {"member": "bare tetragonal SrTiO₃(001), TiO₂-ended", "note": "0.8 per nm²; N bonded to the surface's Ti at 2.13 Å; its class is unchecked against measurements", "r²SCAN+rVV10": -2.29, "rev-vdW-DF2": -1.94, "RPBE-D3": -1.93, "HSE06-D3": -2.61, "ωB97M-V": -2.45}, {"member": "bare tetragonal SrTiO₃(001), SrO-ended", "note": "0.8 per nm²; Si bonded to the surface's O at 1.66 Å; its class is unchecked against measurements", "r²SCAN+rVV10": -2.12, "rev-vdW-DF2": -1.82, "RPBE-D3": -1.95, "HSE06-D3": -2.42, "ωB97M-V": -2.15}], "agreement": {"margin": 0.05, "all methods": {"on_each_member's_sign": {"agree": 5, "disagree": 0}, "on_each_pair's_order": {"agree": 6, "disagree": 1, "too_close_to_tell": 3}}, "rev-vdW-DF2 against r²SCAN+rVV10": {"on_each_member's_sign": {"agree": 5, "disagree": 0}, "on_each_pair's_order": {"agree": 8, "disagree": 0, "too_close_to_tell": 2}, "mean_difference": 0.292, "mean_absolute_difference_as_percent_of_the_mean_size": 16.0, "mean_absolute_difference_in_changes_between_members_as_percent_of_their_mean_size": 18.4}, "RPBE-D3 against r²SCAN+rVV10": {"on_each_member's_sign": {"agree": 5, "disagree": 0}, "on_each_pair's_order": {"agree": 6, "disagree": 1, "too_close_to_tell": 3}, "mean_difference": 0.262, "mean_absolute_difference_as_percent_of_the_mean_size": 14.3, "mean_absolute_difference_in_changes_between_members_as_percent_of_their_mean_size": 31.9}, "HSE06-D3 against r²SCAN+rVV10": {"on_each_member's_sign": {"agree": 5, "disagree": 0}, "on_each_pair's_order": {"agree": 8, "disagree": 0, "too_close_to_tell": 2}, "mean_difference": -0.194, "mean_absolute_difference_as_percent_of_the_mean_size": 10.6, "mean_absolute_difference_in_changes_between_members_as_percent_of_their_mean_size": 18.7}, "ωB97M-V against r²SCAN+rVV10": {"on_each_member's_sign": {"agree": 5, "disagree": 0}, "on_each_pair's_order": {"agree": 8, "disagree": 0, "too_close_to_tell": 2}, "mean_difference": -0.054, "mean_absolute_difference_as_percent_of_the_mean_size": 4.7, "mean_absolute_difference_in_changes_between_members_as_percent_of_their_mean_size": 16.1}}}]}